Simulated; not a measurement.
{"formula": "K2H4TeO6", "space_group": "C2/c", "property": "phonon spectrum", "method": {"name": "harmonic phonons by finite displacements in r²SCAN+rVV10", "program": "Our DFT code for the forces and phonopy 4.13 for the dynamical matrices, with our own scripts for the force constants, their interpolation and the sums", "known_error": "In our tests of r²SCAN, 11 of 136 crystals with a measured structure had an imaginary mode, and in 7 crystals whose lowest mode was at 20i to 73i cm⁻¹, VASP's lay within 9 cm⁻¹ of it. Those tests had phonopy's usual interpolation, and not this one, which hasn't been tested against measurement. It's least sure for the softest sound waves, which it can make too stiff or too soft, above all in layers, chains or molecules."}, "notes": ["The force constants are from frozen waves at 6 distinct wavevectors, on a superlattice that is at least 13 Å across.", "The LO–TO splitting is from Born charges and ε∞ found by perturbation theory in our DFT code with r²SCAN.", "The optical frequencies at Γ are without the shift of the longitudinal modes.", "The zone's boundary is listed only where a wave doubles the cell.", "A negative frequency is an imaginary one.", "Wavevectors q are in the reciprocal axes of the conventional cell. After ≡ comes the shortest equivalent one.", "The values leave out spin–orbit coupling.", "The remaining notes are on the crystal's structure and ground state.", "The gap in r²SCAN+rVV10 is typically 20 to 30% too narrow, by our tests."], "caution": "Some of these results are doubtful; see the notes after them.", "structure": {"cell": {"a": 6.507, "b": 11.28, "c": 9.004, "beta": 95.56}, "sites": [["K", "4e", 0, 0.1377, 0.25], ["K", "4e", 0, 0.8024, 0.25], ["H", "8f", 0.0469, 0.3665, 0.0261], ["H", "8f", 0.2252, 0.4533, 0.4792], ["Te", "4e", 0, 0.4798, 0.25], ["O", "8f", 0.1054, 0.3495, 0.1303], ["O", "8f", 0.1114, 0.4075, 0.6278], ["O", "8f", 0.2357, 0.0317, 0.6239]], "relaxed_in": "r²SCAN+rVV10", "starting_structure": "a guess, made by putting other elements into another crystal's structure, and relaxing or resizing it with learned potentials"}, "values": {"has_imaginary_modes": true, "most_imaginary_frequency_cm-1": -37, "most_imaginary_at": "Γ", "highest_frequency_cm-1": 3274, "optical_frequencies_at_gamma_cm-1": [-37, 56, 67, 71, 96, 100, 142, 148, 156, 156, 158, 159, 168, 169, 170, 173, 177, 183, 188, 204, 208, 247, 253, 271, 282, 302, 326, 329, 333, 336, 352, 354, 363, 368, 385, 417, 423, 431, 447, 519, 525, 529, 530, 562, 563, 571, 578, 654, 684, 691, 703, 719, 737, 839, 844, 874, 874, 959, 963, 1212, 1219, 1226, 1229, 1307, 1327, 1349, 1356, 3009, 3011, 3015, 3025, 3119, 3139, 3140, 3273], "highest_longitudinal_frequency_at_gamma_cm-1": 3274, "frequencies_at_zone_boundary_cm-1": {"q = (1/2, 1/2, 0)": [32, 58, 61, 71, 78, 81, 91, 94, 107, 119, 129, 132, 139, 147, 152, 155, 166, 172, 182, 182, 188, 194, 206, 210, 242, 248, 275, 285, 308, 327, 331, 339, 342, 352, 360, 370, 373, 386, 423, 423, 426, 447, 515, 529, 531, 545, 566, 567, 574, 580, 658, 682, 685, 704, 720, 739, 845, 857, 876, 893, 951, 966, 1207, 1223, 1223, 1244, 1311, 1332, 1348, 1352, 3009, 3015, 3020, 3024, 3120, 3142, 3142, 3230], "q = (0, 0, 1/2)": [32, 32, 35, 35, 49, 49, 86, 86, 118, 118, 152, 152, 158, 158, 159, 159, 165, 165, 172, 172, 185, 185, 221, 221, 252, 252, 287, 287, 302, 302, 335, 335, 339, 339, 378, 378, 401, 401, 406, 406, 442, 442, 520, 520, 533, 533, 566, 566, 577, 577, 687, 687, 703, 703, 728, 728, 843, 843, 873, 873, 961, 961, 1214, 1214, 1228, 1228, 1318, 1318, 1353, 1353, 3008, 3008, 3031, 3031, 3130, 3130, 3272, 3272], "q = (1, 0, 0) ≡ (0, 1, 0)": [36, 50, 56, 79, 80, 83, 93, 94, 107, 118, 129, 134, 138, 146, 148, 153, 166, 175, 182, 183, 188, 194, 206, 208, 244, 250, 274, 286, 303, 326, 329, 337, 346, 351, 363, 366, 375, 387, 419, 422, 430, 449, 510, 534, 535, 536, 563, 574, 577, 577, 653, 682, 686, 706, 723, 741, 842, 850, 893, 906, 951, 953, 1213, 1223, 1225, 1231, 1310, 1332, 1349, 1351, 3010, 3011, 3016, 3027, 3119, 3140, 3148, 3227], "q = (1/2, 1/2, 1/2)": [53, 58, 58, 72, 85, 86, 99, 102, 107, 114, 120, 126, 133, 141, 151, 154, 157, 163, 177, 180, 188, 191, 220, 221, 247, 248, 289, 290, 300, 300, 336, 339, 345, 348, 372, 373, 389, 391, 411, 413, 439, 442, 520, 530, 530, 537, 562, 571, 580, 581, 673, 673, 696, 696, 728, 732, 846, 857, 875, 891, 952, 966, 1207, 1218, 1228, 1242, 1323, 1323, 1349, 1351, 3006, 3007, 3030, 3034, 3130, 3134, 3195, 3196], "q = (1, 0, 1/2) ≡ (0, 1, 1/2)": [55, 55, 67, 67, 86, 86, 98, 98, 113, 113, 122, 122, 137, 137, 153, 153, 160, 160, 180, 180, 186, 186, 222, 222, 250, 250, 288, 288, 298, 298, 336, 336, 353, 353, 370, 370, 390, 390, 408, 408, 442, 442, 523, 523, 534, 534, 573, 573, 576, 576, 672, 672, 697, 697, 732, 732, 846, 846, 897, 897, 953, 953, 1215, 1215, 1231, 1231, 1322, 1322, 1351, 1351, 3008, 3008, 3027, 3027, 3135, 3135, 3194, 3194]}, "dispersion_cm-1": {"(ζ, 0, 0)": {"ζ = 0": [-37, 0, 0, 0, 56, 67, 71, 96, 100, 142, 148, 155, 156, 159, 161, 168, 170, 171, 177, 183, 188, 197, 204, 208, 247, 253, 271, 282, 310, 326, 329, 333, 338, 352, 354, 368, 375, 385, 420, 423, 431, 447, 519, 529, 530, 530, 562, 571, 578, 582, 660, 684, 691, 703, 719, 737, 844, 861, 874, 875, 959, 963, 1212, 1219, 1226, 1242, 1309, 1327, 1349, 1356, 3009, 3015, 3017, 3025, 3119, 3139, 3143, 3273], "ζ = 1/2*": [44, 52, 71, 73, 75, 80, 86, 88, 105, 117, 122, 135, 147, 151, 153, 160, 167, 167, 177, 183, 191, 193, 207, 208, 242, 248, 275, 285, 309, 327, 334, 336, 342, 349, 362, 367, 376, 386, 423, 424, 427, 447, 516, 524, 538, 543, 567, 569, 573, 579, 659, 682, 685, 704, 721, 739, 852, 855, 879, 881, 957, 963, 1208, 1217, 1230, 1243, 1312, 1332, 1348, 1352, 3008, 3016, 3019, 3024, 3120, 3141, 3143, 3231], "ζ = 1": [36, 50, 56, 79, 80, 83, 93, 94, 107, 118, 129, 134, 138, 146, 148, 153, 166, 175, 182, 183, 188, 194, 206, 208, 244, 250, 274, 286, 303, 326, 329, 337, 346, 351, 363, 366, 375, 387, 419, 422, 430, 449, 510, 534, 535, 536, 563, 574, 577, 577, 653, 682, 686, 706, 723, 741, 842, 850, 893, 906, 951, 953, 1213, 1223, 1225, 1231, 1310, 1332, 1349, 1351, 3010, 3011, 3016, 3027, 3119, 3140, 3148, 3227]}, "(0, ζ, 0)": {"ζ = 0": [-37, 0, 0, 0, 56, 67, 71, 96, 100, 142, 148, 155, 157, 159, 159, 168, 169, 173, 177, 183, 188, 200, 204, 208, 248, 253, 271, 282, 302, 329, 333, 333, 336, 352, 363, 364, 368, 385, 417, 431, 433, 447, 519, 525, 530, 533, 563, 571, 577, 578, 654, 684, 691, 706, 719, 737, 839, 850, 874, 903, 959, 963, 1212, 1224, 1226, 1229, 1307, 1330, 1349, 1356, 3009, 3011, 3015, 3027, 3119, 3139, 3140, 3274], "ζ = 1/2*": [16, 24, 39, 65, 74, 78, 84, 85, 94, 133, 141, 146, 146, 148, 153, 160, 168, 177, 180, 187, 189, 193, 207, 208, 246, 253, 273, 284, 303, 327, 329, 336, 342, 351, 363, 365, 372, 385, 417, 427, 431, 448, 513, 532, 532, 534, 563, 573, 577, 577, 653, 685, 686, 706, 721, 739, 841, 850, 883, 904, 955, 958, 1213, 1223, 1225, 1230, 1309, 1331, 1349, 1354, 3009, 3011, 3016, 3027, 3119, 3140, 3143, 3250], "ζ = 1": [36, 50, 56, 79, 80, 83, 93, 94, 107, 118, 129, 134, 138, 146, 148, 153, 166, 175, 182, 183, 188, 194, 206, 208, 244, 250, 274, 286, 303, 326, 329, 337, 346, 351, 363, 366, 375, 387, 419, 422, 430, 449, 510, 534, 535, 536, 563, 574, 577, 577, 653, 682, 686, 706, 723, 741, 842, 850, 893, 906, 951, 953, 1213, 1223, 1225, 1231, 1310, 1332, 1349, 1351, 3010, 3011, 3016, 3027, 3119, 3140, 3148, 3227]}, "(0, 0, ζ)": {"ζ = 0": [-37, 0, 0, 0, 56, 67, 71, 100, 105, 142, 148, 155, 156, 159, 159, 168, 169, 170, 173, 177, 183, 201, 204, 208, 247, 253, 271, 282, 308, 326, 329, 333, 352, 353, 354, 368, 385, 398, 417, 423, 431, 447, 519, 526, 529, 530, 562, 571, 577, 578, 684, 691, 703, 706, 719, 737, 840, 844, 874, 875, 959, 963, 1212, 1219, 1226, 1229, 1310, 1327, 1349, 1356, 3009, 3015, 3025, 3031, 3119, 3139, 3272, 3273], "ζ = 1/4*": [-23, 18, 18, 47, 51, 59, 65, 98, 108, 137, 147, 155, 156, 159, 159, 165, 167, 169, 173, 173, 183, 191, 213, 216, 247, 255, 277, 284, 304, 318, 330, 335, 344, 344, 368, 376, 391, 398, 413, 415, 436, 446, 519, 523, 531, 532, 563, 570, 577, 577, 685, 690, 703, 705, 722, 735, 841, 844, 874, 874, 959, 963, 1213, 1217, 1227, 1229, 1312, 1324, 1351, 1355, 3008, 3011, 3028, 3031, 3122, 3136, 3272, 3273], "ζ = 1/2": [32, 32, 35, 35, 49, 49, 86, 86, 118, 118, 152, 152, 158, 158, 159, 159, 165, 165, 172, 172, 185, 185, 221, 221, 252, 252, 287, 287, 302, 302, 335, 335, 339, 339, 378, 378, 401, 401, 406, 406, 442, 442, 520, 520, 533, 533, 566, 566, 577, 577, 687, 687, 703, 703, 728, 728, 843, 843, 873, 873, 961, 961, 1214, 1214, 1228, 1228, 1318, 1318, 1353, 1353, 3008, 3008, 3031, 3031, 3130, 3130, 3272, 3272]}}, "density_of_states": {"bin_width_cm-1": 200, "percent_of_modes": [28, 21, 15, 8, 8, 0, 10, 0, 0, 0, 0, 0, 0, 0, 0, 9, 1], "percent_imaginary": 0.1}, "mean_frequency_cm-1": null, "zero_point_energy_meV_per_atom": null, "vibrational_entropy_J_per_K_mol_atoms": null, "isochoric_heat_capacity_J_per_K_mol_atoms": null}, "ground_state": {"method": "r²SCAN+rVV10", "program": "our DFT code", "energy_above_hull_meV_per_atom": 0, "magnetic_order": "none"}, "notes_on_the_results": {"notes": ["For the interpolation, each force constant, apart from the dipoles' part, which is summed by Ewald's method, is shared among its pair's periodic images, with weights that fall as the seventh power of their distance, and the shares are then adjusted to meet Born and Huang's conditions of rotational invariance and zero stress. That leaves the modes at the superlattice's own wavevectors as they were calculated.", "There are imaginary modes at 1 of the 6 wavevectors that were calculated. The lowest calculated mode is 37i cm⁻¹ at Γ. It has 64% of its kinetic energy on K and 32% on O. K moves furthest. So the crystal would distort at 0 K, unless zero-point motion prevents it. Heat can make such a structure stable, which harmonic phonons can't show.", "The sums over the modes don't count as values, since they need every mode to be real. With every imaginary mode taken as a real one of the same size, the sums over the zone give a mean frequency of 748 cm⁻¹, a zero-point energy of 139.2 meV per atom, and at 298 K an entropy of 16.9 and a heat capacity of 14.9 J/(K·mol of atoms). The lowest gap in the spectrum runs from 226 to 241 cm⁻¹.", "The dispersion's lines are in the reciprocal axes of the conventional cell, and run from Γ up to the wave that doubles the primitive cell. A point with * is interpolated, which is least sure for the lowest branches, and can make a real mode imaginary, or an imaginary one real. At ζ = 0 the longitudinal modes have their shift for that direction."]}, "run_times": {"this_property": ["Our DFT code, r²SCAN+rVV10 single point (26 atoms, 40 k-points): 27 s on 4 vCPUs (Intel Xeon).", "Our DFT code, r²SCAN+rVV10 single point, 181 runs: from 7 s (26 atoms, 40 k-points) to 57 s (52 atoms, 20 k-points) on 16 vCPUs, summing to 68 min.", "Our DFT code, r²SCAN DFPT permittivity and Born charges with their ground state (26 atoms, 30 k-points, further k-points of its own for the field's response): 25 s on 16 vCPUs (Intel Xeon).", "phonopy, phonon spectrum and thermal properties from given force constants (26 atoms): 15 s on 4 vCPUs (AMD EPYC).", "phonopy, phonon spectrum and thermal properties from given force constants (26 atoms): 2.4 min on 1 vCPU (Intel Xeon).", "phonopy, phonon density of states from given force constants (26 atoms): 50 s on 1 vCPU (Intel Xeon).", "phonopy, phonon dispersion from given force constants (26 atoms): 1 s on 1 vCPU (Intel Xeon).", "Together these used 18 vCPU-hours."]}}